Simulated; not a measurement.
{"reaction": "Hf(CH3O)(MeCp)2(CH3) + C6H5OH → Hf(OC6H5)(MeCp)2(CH3) + CH3OH", "site": "C6H5OH stands for a phenolic hydroxyl. The surface is an oxidised carbon mask, or a resist.", "what": "Exchange. It breaks Hf–O and H–O, and makes Hf–O and H–O.", "abbreviations": {"MeCp": "methylcyclopentadienyl, C6H7"}, "about": "In area-selective deposition, unwanted growth often starts at a few sites or flaws of the surface that should stay bare. This is one first reaction at such a site, of a precursor, a fragment of one, an inhibitor, a co-reactant or a by-product. The second reactant is a small molecule that stands for one site of a surface, and its other groups only cap the bonds that would go on into the solid. It's free in the gas, so it lacks the solid's stiffness, crowding and neighbouring sites, and a cap that bends round and binds can set a value or a trend. Each molecule is taken as a monomer, though some dimerise, as many of Al's do. The entropies and rates are those of two free molecules, so they don't give a chance of sticking to a surface. The reaction was listed by rule, so the same pair may react faster in another way, and its molecules may never have been made. A complex may be held by a cap, and needn't be the lowest. Formulas show which atoms were joined at the start, and no multiple bonds.", "method": {"program": "PySCF 2.15.1, in Gaussian basis sets with density fitting. Elements beyond Kr have scalar-relativistic core potentials, and lighter ones no relativity.", "search": "The learned potential OrbMol-v2 searched each molecule's shapes, conformers and spins. It sought the path from random guesses with the bonds half made, and by drawing the free molecules together, and followed each saddle down on both sides. Isomers of one complex are taken to interconvert freely.", "structures": "The lowest few forms of each molecule and the lowest path's saddles were relaxed in ωB97X-D3(BJ), in def2-TZVP with def2-SVP on C and H. So were that path's intermediates, and the reactants' complex and the deepest one where the potential binds them by over 34 kJ/mol, in one whole spin. That functional also gave the harmonic vibrations (by finite differences), the dipoles, the Mayer bond orders and the Hirshfeld charges, whose free atoms are spherical, spin-restricted Hartree–Fock ones.", "energies": "Single points on those structures in def2-TZVPD, with no counterpoise correction. ωB97M-V is the main method, and each molecule has the spin that is lowest in it. Open shells are unrestricted, and so is a singlet saddle, pair's complex or molecule with a partly filled d shell, where ωB97X-D3(BJ) finds that lower. Those states were tested for stability only in that functional, from which the others start. The d⁰ molecules of Cr, Ru and Os were tested too, unless a doubt says otherwise, but are taken as open shells only where all four functionals prefer that by 8 kJ/mol or more, since exact exchange favours it. Other singlet molecules are restricted and untested. r²SCAN has no exact exchange, and usually puts barriers too low. Spin–orbit coupling is left out, but for the levels of free O, OH and halogen atoms, which are from separate first-order PBE0 runs in our DFT code.", "thermal_terms": "Ideal gases at 1 bar, of rigid rotors with unscaled harmonic vibrations, each in one conformer. The entropy of modes under about 100 cm⁻¹ is damped by Grimme's formula. All the methods share these terms.", "rates": "Transition-state theory from the free reactants over each saddle, with Eckart's tunnelling. That is in series with their meeting, as hard spheres 5 Å across, and with the products' parting, by detailed balance with such a meeting (or for a single product, with its falling apart at kT/h). They're forward rates, in the limit of high pressure, with any complex in a steady state. An error of 10 kJ/mol changes one eightfold at 300 °C. The shared entropies' error can be tenfold too, and isn't in the spread."}, "known_errors": ["Against measurements on small molecules, ωB97M-V missed three of our five marks. Its reaction enthalpies are off by 7 kJ/mol on average (8%) in 27 cases with no transition metal, which passed, and by 20 (24%) in 14 with one, which missed. Its 16 rates of abstraction are off threefold on average, which passed. Its 12 other rates are off twentyfold, and their changes between like cases by 106%, which missed. The worst are its only two of transition metals: Ti(NMe2)4 with NH3 is ten million times too slow, for no known reason, and Fe(CO)4 with H2, which changes spin, 20,000 times too fast. Its 20 activation energies are off by 7 kJ/mol (42%), which missed. In that order CCSD(T), which lacks that Ti case, is off by 6%, 16%, elevenfold, eightfold and 21%. Four more cases have no calculated rate. Nearly all the rates are of silanes and germanes, and none is of Mo, W, Ru, Rh or Ir, nor of an exchange between centres, a silylation, an addition to an oxo or a transfer of O.", "In 47 random cases with a rate, most of them small, a separate search from other random starts gave one over ten times higher in 1 (2%), by 300,000 times, and over ten times lower in 2.", "DFT refines only the potential's lowest saddle for a stage, unless that fails. ", "No site's model was checked against a measurement on a surface. So a small difference between two sites may be chance."], "molecules": {"Hf(CH3O)(MeCp)2(CH3)": {"spin": "singlet", "reacting_bonds": ["Hf–O 1.95 Å, order 1.03"], "charges_e": ["Hf +0.56"], "dipole_D": 1.67, "symmetry_number": 1}, "C6H5OH": {"spin": "singlet", "reacting_bonds": ["H–O 0.96 Å, order 0.96"], "dipole_D": 1.35, "symmetry_number": 1}, "Hf(OC6H5)(MeCp)2(CH3)": {"spin": "singlet", "reacting_bonds": ["Hf–O 1.99 Å, order 0.90"], "charges_e": ["Hf +0.57"], "dipole_D": 2.33, "symmetry_number": 1}, "CH3OH": {"spin": "singlet", "reacting_bonds": ["H–O 0.96 Å, order 0.98"], "dipole_D": 1.78, "symmetry_number": 1}}, "reaction_enthalpy_at_298_K_kJ_mol": {"ωB97M-V": -17.9, "PW6B95-D3(BJ)": -16.2, "PBE0-D3(BJ)": -18.8, "r²SCAN-D4": -14.8, "range": "4.0 kJ/mol, 24% of their mean size", "signs": "agree"}, "of_which_zero_point_kJ_mol": -0.6, "reaction_entropy_at_298_K_J_mol_K": -24.1, "ωB97M-V_reaction_free_energy_at_1_bar_kJ_mol": {"100 °C": -8.5, "200 °C": -5.4, "300 °C": -2.2, "400 °C": 1.1}, "paths": [{"whole_spin": "singlet", "tries": 224, "path": "The lowest found. A lower one may exist.", "stages": [{"saddle_between": "the reactants' complex and the products' complex, by descents on the potential, whose saddle is like this one", "imaginary_mode_cm-1": "593i", "enthalpy_over_the_free_reactants_at_298_K_kJ_mol": {"ωB97M-V": -8.7, "PW6B95-D3(BJ)": -6.0, "PBE0-D3(BJ)": -8.9, "r²SCAN-D4": -9.7, "range": "3.7 kJ/mol, 44% of their mean size", "signs": "agree"}, "of_which_zero_point_kJ_mol": -2.2, "entropy_at_298_K_J_mol_K": -206.6, "parting": ["Hf–O 2.18 Å, order 0.59", "H–O 1.20 Å, order 0.44"], "forming": ["Hf–O 2.41 Å, order 0.41", "H–O 1.18 Å, order 0.45"], "charge_on_the_first_reactants_atoms_e": 0.09, "structure_Å": "Hf 0.00 0.00 0.00; C 0.08 -2.28 0.22; H 0.63 -2.61 1.12; H 0.57 -2.77 -0.65; H -0.93 -2.71 0.29; C 1.89 -1.30 -2.73; H 1.04 -1.04 -3.37; H 1.76 -2.34 -2.40; H 2.81 -1.26 -3.34; C 1.99 -0.36 -1.56; C 1.68 1.02 -1.59; H 1.31 1.57 -2.45; C 1.91 1.56 -0.29; H 1.77 2.60 -0.01; C 2.38 0.51 0.53; H 2.67 0.59 1.58; C 2.42 -0.67 -0.25; H 2.73 -1.66 0.10; C -3.45 0.23 0.71; H -3.50 0.80 -0.23; H -4.24 0.61 1.38; H -3.66 -0.82 0.49; C -2.10 0.39 1.36; C -1.36 -0.62 2.03; H -1.67 -1.65 2.16; C -0.14 -0.05 2.50; H 0.64 -0.59 3.04; C -0.15 1.32 2.15; H 0.64 2.04 2.38; C -1.34 1.59 1.45; H -1.63 2.54 1.02; C -1.94 -1.76 -2.15; H -2.77 -2.00 -1.46; H -1.29 -2.64 -2.24; H -2.37 -1.54 -3.15; O -1.19 -0.66 -1.70; O -1.23 1.57 -1.36; H -1.45 0.49 -1.84; C -0.95 2.64 -2.13; C -0.48 3.82 -1.54; H -0.36 3.87 -0.46; C -0.18 4.93 -2.34; H 0.18 5.85 -1.87; C -0.34 4.88 -3.73; H -0.11 5.74 -4.35; C -0.81 3.70 -4.31; H -0.94 3.64 -5.39; C -1.11 2.58 -3.52; H -1.47 1.66 -3.98"}], "lowest_complexes_found": [{"what": "the products' complex", "enthalpy_over_the_free_reactants_at_298_K_kJ_mol": {"ωB97M-V": -47.1, "PW6B95-D3(BJ)": -42.7, "PBE0-D3(BJ)": -45.1, "r²SCAN-D4": -40.3, "range": "6.8 kJ/mol, 16% of their mean size", "signs": "agree"}, "entropy_at_298_K_J_mol_K": -185.0, "parting": ["Hf–O 4.19 Å, order 0.02", "H–O 1.88 Å, order 0.04"], "forming": ["Hf–O 2.03 Å, order 0.77", "H–O 0.97 Å, order 0.91"], "charge_on_the_first_reactants_atoms_e": 0.1}, {"what": "the reactants' complex", "enthalpy_over_the_free_reactants_at_298_K_kJ_mol": {"ωB97M-V": -42.0, "PW6B95-D3(BJ)": -40.6, "PBE0-D3(BJ)": -41.6, "r²SCAN-D4": -40.0, "range": "2.0 kJ/mol, 5% of their mean size", "signs": "agree"}, "entropy_at_298_K_J_mol_K": -186.7, "parting": ["Hf–O 1.99 Å, order 0.82", "H–O 0.98 Å, order 0.89"], "forming": ["Hf–O 3.90 Å, order 0.05", "H–O 1.78 Å, order 0.08"], "charge_on_the_first_reactants_atoms_e": 0.08}]}], "rates": {"°C": [100, 200, 300, 400], "log10_rate_constant_cm3_per_molecule_and_s": {"ωB97M-V": [-16.1, -16.3, -16.4, -16.5], "PW6B95-D3(BJ)": [-16.5, -16.6, -16.7, -16.7], "PBE0-D3(BJ)": [-16.1, -16.3, -16.4, -16.5], "r²SCAN-D4": [-16.0, -16.2, -16.4, -16.4], "range": [0.5, 0.4, 0.3, 0.3]}, "ωB97M-V_log10_chance_per_collision": [-6.5, -6.8, -6.9, -7.0], "ωB97M-V_limited_at_300_°C_by": "a saddle", "ωB97M-V_tunnelling_factor_at_the_highest_saddle": [1.0, 1.0, 1.0, 1.0]}, "doubts": ["Some of these results are doubtful; see the notes after them."], "notes_on_the_results": {"doubts": ["Its highest saddle lies below the free reactants in electronic energy, where transition-state theory overstates the rate. No barrier was sought on the way into the complex before it."]}, "run_times": ["search over shapes, conformers and spins, with the learned potential OrbMol-v2, 2 runs (36 to 43 atoms): 297 to 415 s each on 16 vCPUs (AMD EPYC).", "ωB97X-D3(BJ) relaxations and vibrations, and single points in four functionals, in PySCF (36 atoms): 8,254 s on 16 vCPUs (AMD EPYC).", "search over shapes, conformers and spins, with the learned potential OrbMol-v2, 2 runs (6 to 13 atoms): 12 to 37 s each on 4 vCPUs (AMD EPYC).", "ωB97X-D3(BJ) relaxations and vibrations, and single points in four functionals, in PySCF, 2 runs (6 to 13 atoms): 31 to 454 s each on 4 vCPUs (AMD EPYC, Intel Xeon).", "ωB97X-D3(BJ) relaxations and vibrations, and single points in four functionals, in PySCF (43 atoms): 9,864 s on 32 vCPUs (AMD EPYC).", "search for a reaction's path, with the learned potential OrbMol-v2 (49 atoms): 4,763 s on 16 vCPUs (AMD EPYC).", "ωB97X-D3(BJ) saddle search and vibrations, and single points in four functionals, in PySCF (49 atoms): 11,422 s on 32 vCPUs (AMD EPYC).", "ωB97X-D3(BJ) relaxation of a complex, its vibrations, and single points in four functionals, in PySCF, 2 runs (49 atoms): 15,281 to 17,969 s each on 32 vCPUs (AMD EPYC).", "search for a reaction's path, with the learned potential OrbMol-v2 (49 atoms): 3,153 s on 32 vCPUs (AMD EPYC)."]}